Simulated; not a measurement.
{"series": "Single impacts of Xe at 6.8 eV on bare Pt(111), aimed at point 16 of an evenly scattered sequence", "what_changes": "the angle from the normal", "about": "These values are gathered from the members' own records, and the series may have further members that aren't given here. A pair of members is compared in the methods that have both. The methods disagree on it if two put it in opposite orders, each by more than any stated margin, and it's otherwise too close to tell if one is within that margin. Signs are counted likewise. A percentage is null where the mean size is within the margin. Agreement between methods doesn't show that they're right.", "quantities": [{"quantity": "the share of its energy that the projectile takes away, in %", "methods_and_checks": ["Each value is from one trajectory of a neutral atom into a slab at rest, by Born–Oppenheimer dynamics in VASP in the functional that is named. In r²SCAN this method passed our check against measured scattering and trapping of noble gases on Pt and W, which doesn't test damage or sputtering. The periodic cells are small, which can change what leaves and the damage. Such cells were tested against much larger ones with Ar, on a learned potential. Where either cell lost an atom off its top, both lost as many in about 70%. The counts of broken bonds differed by 28% of their mean. Bonds are judged by distance."], "members": [{"member": "30°", "note": "In r²SCAN: The Xe is reflected, and keeps 2.88 eV (42.4% of its energy). Nothing else leaves within 420 fs. No bond is left broken or new.", "r²SCAN": 42.4}, {"member": "45°", "note": "In r²SCAN: The Xe is reflected, and keeps 4.25 eV (62.6% of its energy). Nothing else leaves within 439 fs. No bond is left broken or new.", "r²SCAN": 62.6}]}, {"quantity": "the projectile's greatest depth beneath the host's highest atom, in Å", "methods_and_checks": ["Each value is from one trajectory of a neutral atom into a slab at rest, by Born–Oppenheimer dynamics in VASP in the functional that is named. In r²SCAN this method passed our check against measured scattering and trapping of noble gases on Pt and W, which doesn't test damage or sputtering."], "members": [{"member": "30°", "r²SCAN": -1.7}, {"member": "45°", "r²SCAN": -1.85}]}, {"quantity": "the greatest kinetic energy of any of the slab's atoms, in eV", "methods_and_checks": ["Each value is from one trajectory of a neutral atom into a slab at rest, by Born–Oppenheimer dynamics in VASP in the functional that is named. In r²SCAN this method passed our check against measured scattering and trapping of noble gases on Pt and W, which doesn't test damage or sputtering."], "members": [{"member": "30°", "r²SCAN": 1.12}, {"member": "45°", "r²SCAN": 0.56}]}, {"quantity": "the potential energy at the step with the greatest force on the projectile, in eV", "methods_and_checks": ["Single points in VASP on structures from one r²SCAN trajectory for each member, counted from the slab at rest and the projectile far away. All the methods share those structures, and what an impact leaves is partly chance, so their agreement doesn't make a jump between members a trend. No such energy has been checked against a measurement."], "members": [{"member": "30°", "r²SCAN": 2.56, "r²SCAN+rVV10": 2.23, "PBEsol": 2.01, "RPBE": 3.33}, {"member": "45°", "r²SCAN": 1.67, "r²SCAN+rVV10": 1.36, "PBEsol": 1.22, "RPBE": 2.38}], "agreement": {"margin": 0.2, "all methods": {"on_each_member's_sign": {"agree": 2, "disagree": 0}, "on_each_pair's_order": {"agree": 1, "disagree": 0}}, "r²SCAN+rVV10 against r²SCAN": {"on_each_member's_sign": {"agree": 2, "disagree": 0}, "on_each_pair's_order": {"agree": 1, "disagree": 0}, "mean_difference": -0.32, "mean_absolute_difference_as_percent_of_the_mean_size": 15.1, "mean_absolute_difference_in_changes_between_members_as_percent_of_their_mean_size": 2.2}, "PBEsol against r²SCAN": {"on_each_member's_sign": {"agree": 2, "disagree": 0}, "on_each_pair's_order": {"agree": 1, "disagree": 0}, "mean_difference": -0.5, "mean_absolute_difference_as_percent_of_the_mean_size": 23.6, "mean_absolute_difference_in_changes_between_members_as_percent_of_their_mean_size": 11.2}, "RPBE against r²SCAN": {"on_each_member's_sign": {"agree": 2, "disagree": 0}, "on_each_pair's_order": {"agree": 1, "disagree": 0}, "mean_difference": 0.74, "mean_absolute_difference_as_percent_of_the_mean_size": 35.0, "mean_absolute_difference_in_changes_between_members_as_percent_of_their_mean_size": 6.7}}}]}